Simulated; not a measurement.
{"property": "segregation of a dopant, solute or vacancy to a planar fault", "host": "Mo", "host_structure": "bcc", "fault": "coherent twin boundary on (1 1 2)", "guest": "Re on a site of Mo", "series": ["Guests on sites of Mo at the coherent twin boundary on (1 1 2) in bcc Mo"], "definition": "A segregation energy is that of the cell with the guest at a site, less that with it at the reference, 9.0 Å from the fault's middle. A negative one means that the fault binds the guest. The crystal is mirrored across the boundary.", "method": "r²SCAN, with plane waves and PAW, in a fixed periodic cell of 168 sites, in which the faults lie 18 Å apart and the guest 8.9 Å from its images. The learned potential PET-MAD, which knows no charge, relaxed 15 starts, with the guest or its neighbours pushed off each site. r²SCAN relaxed every atom, from each ideal site, keeping each start's symmetry, with each grain's centre held sideways, and also the joint centre of the two twin planes. The plane waves faded out smoothly about a cutoff of 450 eV, with Gaussian smearing of 0.2 eV, and energies are taken to zero width. It was relaxed on 4×4×1 k-points, and its energy is on 7×7×2. The DFT code's search for lower electronic states ran on each final structure, on the coarser mesh, and included magnetic ones. PBEsol and RPBE repeated the main sites as single points on r²SCAN's structures, at 330 and 330 eV. The structures were scaled by 0.993 for PBEsol and 1.008 for RPBE, which brings the pure host to that functional's own volume. There is no spin–orbit coupling, and no vibration or temperature. Neighbours are listed out to 3.33 Å, or to 1.22 times the nearest one's distance if that is more.", "known_errors": "These segregation energies haven't been checked against measurements. Wider or longer cells, or denser k-meshes, moved the energies of ten substitutional solutes in nonmagnetic elemental metals by 0.005 eV (5%) on average, and at most by 0.02. Larger cells weren't tried in compounds. A search with three times the starts and no symmetry changed one of 13 cases drawn at random, none of them an interstitial, by over 0.01 eV. That was Ni in TiN, by 0.06, which can leave its site in several directions. A metal's expansion is an estimate, corrected by the finer mesh's stress and a guessed stiffness, and can differ by 0.05 Å from its relaxed structure's.", "segregation_energy_on_the_site_nearest_the_fault's_middle_eV": {"r2SCAN": -0.136, "PBEsol": -0.143, "RPBE": -0.131}, "agreement": "The methods agree on the sign. They span 0.012, or 9% of their mean size.", "lowest_site_near_the_fault": {"height_ang": -1.36, "segregation_energy_eV": {"r2SCAN": -0.141, "PBEsol": -0.15, "RPBE": -0.142}}, "sites": [{"height_ang": 0.0, "segregation_energy_eV": {"r2SCAN": -0.136, "PBEsol": -0.143, "RPBE": -0.131}, "r2SCAN": {"without_the_guest": {"neighbours_ang": "2 Mo at 2.729, 2 Mo at 2.762, 4 Mo at 2.767, 4 Mo at 3.171, 2 Mo at 3.186", "bader_charge_e": 0.0}, "neighbours_ang": "1 Mo at 2.718, 1 Mo at 2.726, 2 Mo at 2.747, 4 Mo at 2.756, 4 Mo at 3.163, 2 Mo at 3.182", "move_off_the_site_ang": 0.0, "bader_charge_e": -0.79, "segregation_on_the_coarser_mesh_eV": -0.142}}, {"height_ang": -1.36, "segregation_energy_eV": {"r2SCAN": -0.141, "PBEsol": -0.15, "RPBE": -0.142}, "r2SCAN": {"without_the_guest": {"neighbours_ang": "1 Mo at 2.698, 3 Mo at 2.711, 2 Mo at 2.729, 2 Mo at 2.767, 1 Mo at 3.130, 2 Mo at 3.143, 2 Mo at 3.171", "bader_charge_e": -0.02}, "neighbours_ang": "1 Mo at 2.681, 3 Mo at 2.698, 1 Mo at 2.714, 1 Mo at 2.722, 2 Mo at 2.765, 1 Mo at 3.106, 2 Mo at 3.128, 2 Mo at 3.162", "move_off_the_site_ang": 0.02, "bader_charge_e": -0.8, "segregation_on_the_coarser_mesh_eV": -0.153}}, {"height_ang": -2.61, "segregation_energy_eV": {"r2SCAN": -0.063}, "r2SCAN": {"without_the_guest": {"neighbours_ang": "2 Mo at 2.711, 1 Mo at 2.719, 2 Mo at 2.729, 2 Mo at 2.734, 1 Mo at 2.762, 4 Mo at 3.143, 1 Mo at 3.150, 1 Mo at 3.186", "bader_charge_e": 0.01}, "neighbours_ang": "2 Mo at 2.705, 2 Mo at 2.721, 3 Mo at 2.730, 1 Mo at 2.753, 2 Mo at 3.130, 3 Mo at 3.137, 1 Mo at 3.177", "move_off_the_site_ang": 0.01, "bader_charge_e": -0.81, "segregation_on_the_coarser_mesh_eV": -0.074}}, {"height_ang": -7.75, "segregation_energy_eV": {"r2SCAN": 0.0}, "r2SCAN": {"without_the_guest": {"neighbours_ang": "7 Mo at 2.728, 1 Mo at 2.735, 6 Mo at 3.150", "bader_charge_e": 0.0}, "neighbours_ang": "1 Mo at 2.719, 6 Mo at 2.725, 1 Mo at 2.730, 6 Mo at 3.140", "move_off_the_site_ang": 0.0, "bader_charge_e": -0.83, "segregation_on_the_coarser_mesh_eV": -0.001}}, {"height_ang": -9.04, "role": "the reference", "stands_at_eV": 0.0, "r2SCAN": {"without_the_guest": {"neighbours_ang": "8 Mo at 2.728, 6 Mo at 3.150", "bader_charge_e": 0.0}, "neighbours_ang": "8 Mo at 2.723, 6 Mo at 3.140", "move_off_the_site_ang": 0.0, "bader_charge_e": -0.83}}], "relaxation_volume_at_the_reference_from_the_cell's_pressure_r2SCAN_ang3": -0.9, "clean_fault_r2SCAN": {"energy_mJ_per_m2": 637, "expansion_along_the_normal_ang": 0.07, "volume_for_each_site_ang3": 15.7}, "perfect_crystal_r2SCAN": {"space_group": "Im-3m (229)", "unstrained_cell_to_which_the_indices_refer": {"a_ang": 3.151, "b_ang": 3.151, "c_ang": 3.151, "alpha": 90.0, "beta": 90.0, "gamma": 90.0}, "bulk_modulus_at_fixed_shape_and_sites_GPa": 272}, "structures_r2SCAN": {"about": "The atoms are those nearest the guest, in Å from it, with z along the fault's normal.", "cell_ang": [[0.0, -8.912, 0.0], [8.186, 4.456, 0.0], [0.0, 0.0, 36.151]], "at_a_height_of_0.0_ang": ["Re 0.000 0.000 0.000", "Mo -2.718 0.000 0.000", "Mo 2.726 0.000 0.000", "Mo -0.895 0.000 -2.597", "Mo -0.895 0.000 2.597", "Mo 0.926 -2.219 -1.348", "Mo 0.926 -2.219 1.348", "Mo 0.926 2.219 -1.348", "Mo 0.926 2.219 1.348", "Mo -1.795 2.226 -1.351", "Mo -1.795 2.226 1.351", "Mo -1.795 -2.226 -1.351", "Mo -1.795 -2.226 1.351", "Mo 1.830 0.000 -2.604", "Mo 1.830 0.000 2.604", "Mo 0.012 4.456 0.000", "Mo -3.624 0.000 -2.606", "Mo -3.624 0.000 2.606", "Mo 0.025 -2.226 -3.893", "Mo 0.025 -2.226 3.893", "Mo 0.025 2.226 -3.893", "Mo 0.025 2.226 3.893", "Mo 3.660 -2.228 -1.354", "Mo 3.660 -2.228 1.354", "Mo 3.660 2.228 -1.354", "Mo 3.660 2.228 1.354"], "at_the_reference": ["Re 0.000 0.000 0.000", "Mo -0.907 0.000 -2.567", "Mo 0.907 0.000 2.567", "Mo -0.909 2.224 1.282", "Mo 0.909 2.224 -1.282", "Mo -0.909 -2.224 1.282", "Mo 0.909 -2.224 -1.282", "Mo 2.725 0.000 0.001", "Mo -2.725 0.000 -0.001", "Mo -1.813 2.222 -1.280", "Mo 1.813 2.222 1.280", "Mo -1.813 -2.222 -1.280", "Mo 1.813 -2.222 1.280", "Mo -1.817 0.000 2.562", "Mo 1.817 0.000 -2.562", "Mo 3.635 0.000 2.569", "Mo -3.635 0.000 -2.569", "Mo 0.005 2.227 3.859", "Mo -0.005 2.227 -3.859", "Mo 0.005 -2.227 3.859", "Mo -0.005 -2.227 -3.859", "Mo -3.640 -2.228 1.282", "Mo 3.640 2.228 -1.282", "Mo 0.000 -4.456 0.000", "Mo -3.640 2.228 1.282", "Mo 3.640 -2.228 -1.282"]}, "run_times": ["r²SCAN relaxation of the perfect crystal, in the DFT code (1 atoms): 13 s on 8 vCPUs (AMD EPYC).", "a search of a boundary's structures on the learned potential PET-MAD (28 atoms): 36 s on 16 vCPUs (Intel Xeon).", "r²SCAN relaxation of a fault, with single points of it and of the perfect crystal, in the DFT code, in which at least one calculation stopped for want of memory (28 atoms): 1,728 s on 16 vCPUs (AMD EPYC).", "a search of a guest's sites and forms on the learned potential PET-MAD (168 atoms): 46 s on 16 vCPUs (Intel Xeon).", "r²SCAN runs of the wide cell without a guest, in the DFT code, 2 runs (168 atoms): 208 to 1,948 s each on 16 vCPUs (AMD EPYC).", "r²SCAN relaxation and single point of a guest at one site, in the DFT code, 5 runs (168 atoms): 1,851 to 2,266 s each on 32 vCPUs (AMD EPYC).", "PBEsol search for the perfect crystal's volume, in the DFT code (1 atoms): 5 s on 8 vCPUs (AMD EPYC).", "PBEsol single points on r²SCAN's structures, in the DFT code, 3 runs (168 atoms): 1,253 to 1,534 s each on 16 vCPUs (AMD EPYC).", "RPBE search for the perfect crystal's volume, in the DFT code (1 atoms): 6 s on 8 vCPUs (AMD EPYC).", "RPBE single points on r²SCAN's structures, in the DFT code, 3 runs (168 atoms): 1,142 to 1,811 s each on 16 vCPUs (AMD EPYC)."]}